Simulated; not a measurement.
{"material": "P-6m2 TaN(10-10) on I4/mmm Ca₄P₂O(001)", "family": "metals on semiconductors and insulators", "design": {"substrate": "Ca4P2O", "film": "TaN P-6m2", "fit": 1}, "method": "One abrupt interface between two stoichiometric slabs in vacuum, at 0 K, with the film strained to the substrate. Indices are on the axes of each space group's standard setting. Each crystal was relaxed beforehand in r²SCAN+rVV10 in VASP. The learned potential PET-MAD ranked its faces and endings, and with D3 chose the arrangement, and but for magnetic metals and some other magnets set the film's thinning and inner displacements and each slab's far face, which DFT holds as they are. r²SCAN+rVV10 in our DFT code (PAW, 480 eV, dipole correction) relaxed up to 6 Å on each side of the interface, and the same atoms of each slab alone, for up to three pairs of endings. The values are those of the pair with the highest work of separation less the cost of its two cuts, which is the potential's less what the bare slabs gain in DFT. Band edges are those of the unstrained bulk crystals in HSE06, plus any spin–orbit shift from r²SCAN in VASP, lined up by the atoms' potentials in each slab's middle, and followed to the interface along any field there.", "check_against_measurements": {"summary": "The barriers were compared with published measurements on 249 pairs, whatever face was measured and with a pair's two barriers related by its measured gap, and were 0.45 eV off for electrons and 0.53 for holes (root mean square), with the largest misses on wide gaps. Their differences between two substrates under one metal beat predicting none, though for electrons only narrowly without the gaps of over 5 eV, but those between two metals on one substrate didn't: they were 0.44 eV off against 0.38, though 70% of those measured at 0.2 eV or more had the right sign. The works were compared with those of 62 pairs, mostly from liquid drops on ceramics or glass and then raised by 28% (the median by which the solid metals' calculated surface energies exceed their liquids' measured surface tensions), and were 0.76 J/m² too high on average, most of all on nitrides, SiC and diamond, and their differences were worse than predicting none (1.04 against 0.54 J/m²). The dipole is unchecked. Where two metals' barriers were calculated to differ by 0.65 eV or more, the measured difference was typically a third of that, so a ranking of metals is the calculation's, and may not hold in real contacts. The 25 electron barriers that were calculated at 0.6 eV or less, with 1.5 eV or more for holes, were 0.5 eV too low on average. About a fifth of the library was added after this comparison: most of its magnets, ordered alloys and semimetals, every crystal of over 24 atoms, and those with Pr, Nd or a noble gas. Eleven electron barriers with those metals, seven of them Cr's, were then 0.77 eV off, or 0.43 without Cr on BN, which was 2.2 eV too low. Three more were stopped unfinished.", "properties": {"electron barrier": {"bar": "missed, with an error in a change of substrate of 0.63 eV, against a bar of 0.40 and 1.31 for predicting no change", "least_change_taken_as_resolved": "0.65 eV"}, "hole barrier": {"bar": "missed, with an error in a change of substrate of 0.80 eV, against a bar of 0.40 and 1.71 for predicting no change", "least_change_taken_as_resolved": "0.8 eV"}}, "failed": {"a barrier's change between two metals on one substrate": "an error of 0.44 eV, against a bar of 0.40 and 0.38 for predicting no change", "work of separation": "an error in a change of 1.04 J/m², against a bar of 0.45 and 0.54 for predicting no change"}}, "known_limit": "Against measurements of liquid metals on crystals with a gap, this method's works of separation did worse than predicting no change. They are those of ideal, clean faces, and can be many times the measured ones, above all on diamond, SiC and nitrides. Our DFT code often warns that a k-mesh, which is shifted off Γ, lacks the crystal's symmetry. For 107 bulk crystals with that warning, the HSE06 gaps were within 0.1 eV of VASP's. Its effect on the slabs is untested.", "warnings": ["Nothing tests how far the two crystals would react in time, or whether this interface could be grown. Other faces, endings or oxygen contents can give very different values."], "caution": "Some of these results are doubtful; see the notes after them.", "substrate": {"formula": "Ca4P2O", "space_group": "I4/mmm", "lattice_lengths_A": [4.483, 4.483, 15.008], "face": "(001)", "cells_in_the_ending": 1, "outer_planes_before_relaxing": "Ca, P at 0.6 Å, Ca₂O at 2.6 Å", "on_the_relaxed_bare_face": "each element's outermost atom lies at a depth of 0.0 Å for Ca, 0.4 Å for P and 2.5 Å for O", "hse06_gap_eV": 2.04, "r2scan_rvv10_gap_without_spin_orbit_coupling_eV": 1.58, "spin_orbit_coupling_included": false, "bare_ionisation_energy_eV": 3.95, "bare_electron_affinity_eV": 1.91}, "film": {"formula": "TaN", "space_group": "P-6m2", "lattice_lengths_A": [2.931, 2.931, 2.881], "face": "(10-10)", "cells_in_the_ending": 1, "outer_planes_before_relaxing": "N, Ta at 0.8 Å, N at 2.5 Å", "on_the_relaxed_bare_face": "each element's outermost atom lies at a depth of 0.0 Å for N and 0.6 Å for Ta", "note": "The lattice lengths are the unstrained crystal's, and the bare levels the strained film's.", "bare_work_function_eV": 5.57}, "fit": "5 cells of TaN(10-10) on 2 of Ca₄P₂O(001), with [2-423] along [1-10], in 40.2 Å² and 92 atoms; the film is strained by −1.6% and −3.2% in the plane and +1.2% along its normal", "values": {"electron_barrier_eV": 0.89, "hole_barrier_eV": 1.15, "work_of_separation_J_per_m2": 1.2, "shortest_distance_across_A": 2.43, "interface_dipole_eV": 2.78}, "standard_errors": {}, "definitions": {"electron_barrier_eV": "The substrate's conduction edge less the Fermi level.", "hole_barrier_eV": "The Fermi level less the substrate's valence edge.", "work_of_separation_J_per_m2": "The energy to part the interface into two relaxed slabs, with the film still strained.", "shortest_distance_across_A": "The shortest distance between an atom of the substrate and one of the film.", "interface_dipole_eV": "How far joining raises the film's levels against the substrate's, from where a common vacuum level puts them."}, "search": ["the learned potential PET-MAD, with D3's dispersion, relaxed 32 placings, and has a work of separation of 1.62 J/m² for this one", "Ca₄P₂O ends, before relaxing and in one cell of its face, in Ca, P at 0.6 Å, Ca₂O at 2.6 Å", "TaN ends, before relaxing and in one cell of its face, in N, Ta at 0.8 Å, N at 2.5 Å"], "other_endings": [], "bonding": "shortest distance across 2.43 Å (Ta–P, the film's atom first); contacts within 1.17 times their covalent radii and 0.7 Å of both atoms' shortest: Ta–P 2.5 per nm² at 2.43 Å, N–Ca 10.0 per nm² at 2.62–2.65 Å", "structure": {"cell_A": [[4.483, 4.483, 0.0], [-4.483, 4.483, 0.0], [0.0, 0.0, 48.0]], "symbols": "Ca P Ca Ca O P Ca Ca P Ca Ca O P Ca Ca P Ca Ca O P Ca Ca P Ca Ca O P Ca Ca P Ca Ca O P Ca Ca P Ca Ca O P Ca Ta N Ta N Ta N Ta N Ta N Ta N Ta N Ta N Ta N Ta N Ta N Ta N Ta N Ta N Ta N Ta N Ta N Ta N Ta N Ta N Ta N Ta N Ta N Ta N Ta N", "substrate_atoms": 42, "positions_from_the_learned_potential_A": [[0.0, 0.01, 7.2], [2.24, 2.24, 7.65], [-2.24, 4.48, 9.72], [-0.0, 2.24, 9.72], [-0.0, 8.96, 9.67], [2.24, 2.24, 11.77], [-0.0, 8.97, 12.33], [2.24, 2.24, 14.64], [0.0, 0.0, 15.2], [0.0, 2.24, 17.24], [-2.24, 4.48, 17.24], [2.24, 2.24, 17.24], [0.0, 0.0, 19.28], [2.24, 2.24, 19.84], [-4.48, 4.48, 22.14], [2.24, 2.24, 22.7], [-2.24, 4.45, 24.74], [-0.05, 2.24, 24.73], [0.0, 8.96, 24.77], [-2.24, 6.72, 26.79], [4.48, 4.48, 27.43], [0.0, 4.49, 7.2], [2.24, 6.72, 7.65], [2.24, 4.48, 9.72], [-0.0, 6.72, 9.72], [-0.0, 4.48, 9.67], [2.24, 6.72, 11.77], [-0.0, 4.48, 12.33], [-2.24, 2.24, 14.64], [0.0, 4.48, 15.2], [0.0, 6.72, 17.24], [2.24, 4.48, 17.24], [2.24, 6.72, 17.24], [0.0, 4.48, 19.28], [2.24, 6.72, 19.84], [0.0, 4.48, 22.14], [2.24, 6.72, 22.7], [2.24, 4.52, 24.74], [0.05, 6.72, 24.74], [0.0, 4.48, 24.75], [-2.24, 2.24, 26.66], [-0.01, 4.48, 27.45], [3.13, 4.93, 40.8], [2.23, 6.72, 39.91], [-0.9, 1.79, 38.22], [-1.8, 3.58, 37.36], [3.13, 4.93, 35.66], [2.23, 6.72, 34.8], [-0.9, 1.79, 33.09], [-1.81, 3.6, 32.23], [-0.41, 3.1, 30.52], [2.23, 6.72, 29.86], [2.24, 2.24, 40.8], [1.34, 4.03, 39.91], [2.68, 3.58, 38.22], [1.78, 5.38, 37.36], [2.23, 2.24, 35.66], [1.34, 4.03, 34.8], [2.68, 3.55, 33.07], [1.79, 5.36, 32.23], [3.1, 4.93, 30.49], [1.31, 4.05, 29.66], [-3.14, 4.03, 40.8], [0.44, 1.34, 39.91], [-2.7, 5.38, 38.22], [0.89, 2.69, 37.36], [-3.14, 4.03, 35.66], [0.44, 1.34, 34.8], [-2.69, 5.4, 33.07], [0.84, 2.69, 32.29], [2.24, 2.24, 29.23], [0.43, 1.3, 29.65], [0.44, 5.83, 40.8], [-0.46, 7.62, 39.91], [0.89, 7.17, 38.22], [4.47, 4.48, 37.36], [0.44, 5.83, 35.66], [-0.46, 7.62, 34.8], [0.89, 7.17, 33.09], [4.48, 4.48, 32.2], [-3.11, 4.03, 30.49], [-0.44, 7.65, 29.65], [-0.45, 3.14, 40.8], [-1.35, 4.93, 39.91], [-0.01, 4.48, 38.22], [-0.91, 6.27, 37.36], [-0.46, 3.14, 35.66], [-1.35, 4.93, 34.8], [-0.01, 4.48, 33.09], [-0.85, 6.27, 32.29], [0.4, 5.86, 30.52], [-1.32, 4.91, 29.66]], "relaxed_positions_A": [[0.0, 0.01, 7.2], [2.24, 2.24, 7.65], [-2.24, 4.48, 9.72], [-0.0, 2.24, 9.72], [-0.0, 8.96, 9.67], [2.24, 2.24, 11.77], [0.0, 8.97, 12.33], [2.24, 2.24, 14.64], [0.0, 0.0, 15.2], [0.0, 2.24, 17.24], [-2.24, 4.48, 17.24], [2.24, 2.24, 17.24], [0.0, 0.0, 19.28], [2.24, 2.24, 19.84], [-4.48, 4.48, 22.14], [2.24, 2.24, 22.7], [-2.24, 4.44, 24.74], [-0.05, 2.24, 24.74], [-0.0, 8.97, 24.76], [-2.24, 6.72, 26.82], [4.48, 4.48, 27.4], [0.0, 4.49, 7.2], [2.24, 6.72, 7.65], [2.24, 4.48, 9.72], [-0.0, 6.72, 9.72], [-0.0, 4.48, 9.67], [2.24, 6.72, 11.77], [0.0, 4.48, 12.33], [-2.24, 2.24, 14.64], [0.0, 4.48, 15.2], [0.0, 6.72, 17.24], [2.24, 4.48, 17.24], [2.24, 6.72, 17.24], [0.0, 4.48, 19.28], [2.24, 6.72, 19.84], [0.0, 4.48, 22.14], [2.24, 6.72, 22.7], [2.24, 4.52, 24.74], [0.04, 6.72, 24.74], [-0.0, 4.48, 24.75], [-2.24, 2.24, 26.65], [-0.0, 4.48, 27.45], [3.13, 4.93, 40.81], [2.24, 6.72, 39.93], [-0.9, 1.79, 38.24], [-1.8, 3.58, 37.37], [3.13, 4.93, 35.68], [2.24, 6.72, 34.81], [-0.91, 1.78, 33.12], [-1.79, 3.6, 32.24], [-0.42, 3.1, 30.56], [2.24, 6.72, 29.92], [2.24, 2.24, 40.81], [1.34, 4.03, 39.93], [2.69, 3.58, 38.24], [1.79, 5.37, 37.37], [2.24, 2.24, 35.68], [1.34, 4.03, 34.81], [2.68, 3.55, 33.09], [1.78, 5.36, 32.24], [3.1, 4.9, 30.51], [1.31, 4.06, 29.68], [-3.14, 4.03, 40.81], [0.44, 1.34, 39.93], [-2.69, 5.37, 38.24], [0.89, 2.68, 37.37], [-3.14, 4.03, 35.68], [0.44, 1.34, 34.81], [-2.69, 5.41, 33.09], [0.83, 2.7, 32.31], [2.24, 2.24, 29.25], [0.41, 1.31, 29.66], [0.44, 5.82, 40.81], [-0.45, 7.62, 39.93], [0.89, 7.17, 38.24], [4.48, 4.48, 37.37], [0.44, 5.82, 35.68], [-0.45, 7.62, 34.81], [0.9, 7.18, 33.12], [4.48, 4.48, 32.21], [-3.11, 4.06, 30.51], [-0.42, 7.65, 29.66], [-0.45, 3.14, 40.81], [-1.35, 4.93, 39.93], [-0.0, 4.48, 38.24], [-0.9, 6.27, 37.37], [-0.45, 3.13, 35.68], [-1.35, 4.93, 34.81], [-0.0, 4.48, 33.12], [-0.84, 6.26, 32.31], [0.41, 5.86, 30.56], [-1.32, 4.9, 29.68]], "largest_force_eV_per_A": 0.028}, "notes_on_the_results": {"warnings": ["The joined cell has rearranged, moving an atom of Ta in TaN by 1.3 Å, and another search could end elsewhere."]}, "run_times": ["structure search with the learned potential PET-MAD and D3 (92 atoms): 150 s on 16 vCPUs (AMD EPYC).", "r²SCAN+rVV10 potentials and edges of a bulk crystal in our DFT code (7 atoms): 5 s on 16 vCPUs (AMD EPYC).", "HSE06 band edges of a bulk crystal in our DFT code (7 atoms): 6 s on 16 vCPUs (AMD EPYC).", "r²SCAN+rVV10 relaxation of a slab in our DFT code, 3 runs (42 to 92 atoms): 79 to 330 s each on 16 vCPUs (Intel Xeon).", "r²SCAN+rVV10 single point of a slab in our DFT code, 3 runs (42 to 92 atoms): 68 to 240 s each on 16 vCPUs (Intel Xeon)."]}